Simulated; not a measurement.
{"material": "P2₁/m PbTi₃O₇(001) on P4₁2₁2 TeO₂(110)", "family": "junctions of semiconductors and insulators", "design": {"substrate": "TeO2", "film": "PbTi3O7", "fit": 1}, "method": "One abrupt interface between two stoichiometric slabs in vacuum, at 0 K, with the film strained to the substrate. Indices are on the axes of each space group's standard setting. Each crystal was relaxed beforehand in r²SCAN+rVV10 in VASP. The learned potential PET-MAD ranked its faces and endings, and with D3 chose the arrangement, and but for magnetic metals and some other magnets set the film's thinning and inner displacements and each slab's far face, which DFT holds as they are. r²SCAN+rVV10 in our DFT code (PAW, 480 eV, dipole correction) relaxed up to 6 Å on each side of the interface, and the same atoms of each slab alone, for up to three pairs of endings. The values are those of the pair with the highest work of separation less the cost of its two cuts, which is the potential's less what the bare slabs gain in DFT. Band edges are those of the unstrained bulk crystals in HSE06, plus any spin–orbit shift from r²SCAN in VASP, lined up by the atoms' potentials in each slab's middle, and followed to the interface along any field there.", "check_against_measurements": {"summary": "The valence offsets were compared with published measurements on 103 pairs, whatever face was measured, and the conduction offsets on 40, many of them derived from measured gaps. They were 0.91 and 0.93 eV off (root mean square). Half of the valence offsets were within 0.38 eV, but 19 missed by over 1 eV, and the worst by 3.9 eV. Sorted afterwards, those with a face that is said to be made neutral by a partly filled plane, or with a warning of a field, did no better than predicting no change, and those with a gap of over 6 eV were about 1.2 eV off. The work and the dipole are unchecked. About a fifth of the library was added after this comparison: most of its magnets, ordered alloys and semimetals, every crystal of over 24 atoms, and those with Pr, Nd or a noble gas.", "properties": {"valence offset": {"bar": "missed, with a mean error in a change of 0.92 eV, against a bar of 0.35 and 1.76 for predicting no change", "least_change_taken_as_resolved": "0.95 eV"}, "conduction offset": {"bar": "missed, with a mean error in a change of 0.70 eV, against a bar of 0.35 and 1.42 for predicting no change", "least_change_taken_as_resolved": "0.95 eV"}}}, "warnings": ["Nothing tests how far the two crystals would react in time, or whether this interface could be grown. Other faces, endings or oxygen contents can give very different values."], "caution": "Some of these results are doubtful; see the notes after them.", "substrate": {"formula": "TeO2", "space_group": "P4_12_12", "lattice_lengths_A": [4.776, 4.776, 7.6], "face": "(110)", "cells_in_the_ending": 1, "outer_planes_before_relaxing": "O, Te₂ at 0.5 Å, O at 0.8 Å, O₂ at 1.7 Å (the cut goes through a plane of TeO₂, and leaves it partly filled, with O)", "on_the_relaxed_bare_face": "each element's outermost atom lies at a depth of 0.0 Å for O and 0.8 Å for Te", "hse06_gap_eV": 4.13, "r2scan_rvv10_gap_without_spin_orbit_coupling_eV": 3.46, "spin_orbit_coupling_included": true, "bare_ionisation_energy_eV": 6.51, "bare_electron_affinity_eV": 2.39}, "film": {"formula": "PbTi3O7", "space_group": "P2_1/m", "lattice_lengths_A": [6.585, 3.808, 10.722], "face": "(001)", "cells_in_the_ending": 1, "outer_planes_before_relaxing": "O, TiO at 0.8 Å, O at 1.0 Å, Ti at 1.6 Å", "on_the_relaxed_bare_face": "each element's outermost atom lies at a depth of 0.0 Å for O, 0.7 Å for Ti and 5.8 Å for Pb", "note": "The lattice lengths are the unstrained crystal's, and the bare levels the strained film's.", "hse06_gap_eV": 3.29, "r2scan_rvv10_gap_without_spin_orbit_coupling_eV": 2.32, "spin_orbit_coupling_included": true, "bare_ionisation_energy_eV": 7.1, "bare_electron_affinity_eV": 3.82}, "fit": "2 cells of PbTi₃O₇(001) on 1 of TeO₂(110), with [100] along [1-10], in 51.3 Å² and 160 atoms; the film is strained by +2.6% and −0.2% in the plane and −0.7% along its normal", "values": {"valence_offset_eV": -0.12, "conduction_offset_eV": -0.96, "work_of_separation_J_per_m2": 0.95, "shortest_distance_across_A": 1.88, "interface_dipole_eV": 0.47, "alignment": "between types I and II, as the two valence edges are nearly level"}, "standard_errors": {"work_of_separation_J_per_m2": 0.06, "valence_offset_eV": 0.06, "conduction_offset_eV": 0.06, "interface_dipole_eV": 0.28, "shortest_distance_across_A": 0.01}, "definitions": {"valence_offset_eV": "The film's valence edge less the substrate's.", "conduction_offset_eV": "The film's conduction edge less the substrate's.", "work_of_separation_J_per_m2": "The energy to part the interface into two relaxed slabs, with the film still strained.", "shortest_distance_across_A": "The shortest distance between an atom of the substrate and one of the film.", "interface_dipole_eV": "How far joining raises the film's levels against the substrate's, from where a common vacuum level puts them.", "standard_errors": "Rough allowances for tied endings, a field in a slab, charge in r²SCAN's bands or a semimetal's gap on the k-mesh. They aren't statistical, and leave out the method's own error."}, "search": ["the learned potential PET-MAD, with D3's dispersion, relaxed 128 placings of 4 pairs of endings, and has a work of separation of 0.99 J/m² for this one", "TeO₂ ends, before relaxing and in one cell of its face, in O, Te₂ at 0.5 Å, O at 0.8 Å, O₂ at 1.7 Å (the cut goes through a plane of TeO₂, and leaves it partly filled, with O)", "PbTi₃O₇ ends, before relaxing and in one cell of its face, in O, TiO at 0.8 Å, O at 1.0 Å, Ti at 1.6 Å"], "other_endings": ["in the same DFT with TeO₂ ending in Te₂, O₂ at 0.4 Å, O₂ at 1.3 Å, O₂ at 2.0 Å (the cut goes through a plane of Te₄, and leaves it partly filled, with Te₂), which ranks 0.05 J/m² behind: valence offset −0.01 eV, conduction offset −0.85 eV, dipole +1.02 eV and work of separation 0.83 J/m², with a bare ionisation energy of 6.07 eV for TeO₂ and Ti–O nearest across (its joined cell's furthest atom, of O, moved 2.86 Å; less sure, for a rearranged joined cell)", "in the same DFT with PbTi₃O₇ ending in PbO, TiO at 0.9 Å, O at 1.3 Å, O₂ at 2.5 Å, which ranks 0.06 J/m² behind: valence offset +0.50 eV, conduction offset −0.34 eV, dipole +0.10 eV and work of separation 0.90 J/m², with a bare ionisation energy of 6.12 eV for PbTi₃O₇ and O–Te nearest across (its joined cell's furthest atom, of O, moved 2.38 Å; less sure, for a rearranged joined cell and the start of a reaction or of mixing)", "another pair of endings ties with the first, in this ranking or in the potential's alone, so its values could have come first"], "bonding": "shortest distance across 1.88 Å (Ti–O, the film's atom first); contacts within 1.17 times their covalent radii and 0.7 Å of both atoms' shortest: Ti–O 3.9 per nm² at 1.88 Å, O–Te 1.9 per nm² at 1.93 Å", "structure": {"cell_A": [[6.754, 0.0, 0.0], [0.0, 7.6, 0.0], [0.0, 0.0, 56.0]], "symbols": "O Te Te O O O O O O O Te Te Te Te O O O O O O O O Te Te Te Te O O O O O O O O Te Te Te Te O O O O O O O O Te Te Te Te O O O O O O O O Te Te Te Te O O O O O O O Te Te O O Pb Ti O O O O Ti Pb O O Ti O O Ti O O Ti O O Ti O O Pb Ti O O O O Ti Pb O O Ti O O Ti O O Ti O O Ti O O Pb Ti O O O O Ti Pb O O Ti O O Ti O O Ti O O Ti O O Pb Ti O O O O Ti Pb O O Ti O O Ti O O Ti O O Ti O", "substrate_atoms": 72, "positions_from_the_learned_potential_A": [[5.14, 2.94, 6.64], [3.64, 2.23, 7.33], [6.25, 7.58, 7.44], [4.35, 0.4, 7.64], [0.32, 1.21, 8.56], [6.2, 6.06, 8.51], [2.92, 5.31, 9.35], [3.8, 2.48, 9.24], [1.27, 3.25, 10.12], [5.36, 4.21, 10.37], [3.27, 3.94, 10.49], [0.09, 1.89, 10.63], [6.54, 5.65, 10.59], [3.31, 7.56, 10.76], [5.35, 7.08, 10.99], [1.26, 0.44, 11.06], [3.74, 1.36, 11.98], [2.92, 6.15, 11.98], [6.38, 5.25, 12.69], [0.41, 2.4, 12.65], [4.71, 3.31, 13.6], [2.04, 4.29, 13.6], [0.0, 3.8, 13.86], [3.53, 1.9, 14.01], [3.22, 5.7, 14.01], [0.0, 0.0, 14.17], [2.04, 7.11, 14.42], [4.71, 0.49, 14.42], [0.41, 1.41, 15.35], [6.35, 6.19, 15.35], [2.97, 5.21, 16.05], [3.78, 2.39, 16.05], [1.34, 3.31, 16.98], [5.42, 4.29, 16.98], [3.38, 3.8, 17.24], [0.15, 1.9, 17.39], [6.6, 5.7, 17.39], [3.38, 0.0, 17.54], [5.42, 7.11, 17.8], [1.34, 0.49, 17.8], [3.78, 1.41, 18.73], [2.97, 6.19, 18.73], [6.35, 5.21, 19.43], [0.41, 2.39, 19.43], [4.71, 3.31, 20.36], [2.04, 4.29, 20.36], [0.0, 3.8, 20.61], [3.53, 1.9, 20.77], [3.22, 5.7, 20.77], [0.0, 0.0, 20.92], [2.04, 7.11, 21.17], [4.71, 0.49, 21.17], [0.44, 1.46, 22.04], [6.38, 6.21, 22.16], [2.91, 5.22, 22.79], [3.73, 2.39, 22.81], [1.31, 3.32, 23.81], [5.38, 4.31, 23.66], [3.33, 3.82, 24.02], [0.1, 1.88, 24.13], [6.53, 5.72, 24.21], [3.4, 0.3, 24.4], [5.45, 7.21, 24.59], [1.35, 0.5, 24.49], [3.8, 1.79, 25.4], [3.13, 6.62, 25.91], [5.99, 5.06, 26.21], [0.22, 2.24, 26.14], [1.22, 3.98, 27.89], [6.22, 3.53, 27.28], [2.92, 6.17, 27.75], [1.34, 7.18, 27.98], [4.84, 3.68, 49.36], [3.43, 5.59, 49.08], [6.2, 3.69, 48.11], [5.95, 5.59, 47.85], [1.25, 3.69, 48.12], [3.44, 5.58, 46.74], [5.43, 3.69, 46.31], [5.18, 5.59, 46.03], [2.04, 3.69, 45.93], [0.35, 5.58, 45.33], [4.86, 5.59, 44.15], [0.13, 5.57, 43.54], [2.1, 5.57, 43.31], [0.05, 3.68, 43.13], [3.73, 5.62, 42.62], [4.0, 3.71, 42.15], [5.91, 5.58, 41.67], [6.18, 3.67, 41.2], [3.1, 5.61, 40.69], [1.05, 3.72, 40.51], [3.03, 3.72, 40.28], [5.03, 3.69, 39.66], [2.78, 3.7, 38.49], [1.02, 5.58, 38.23], [4.69, 3.67, 37.71], [4.45, 5.6, 37.42], [6.48, 3.73, 37.24], [1.86, 5.57, 36.04], [3.89, 3.69, 35.86], [3.65, 5.62, 35.56], [0.56, 3.7, 35.05], [5.56, 5.6, 34.79], [3.31, 5.62, 33.61], [5.33, 5.59, 33.01], [0.53, 5.66, 32.74], [5.28, 3.7, 32.62], [2.17, 5.6, 32.09], [2.33, 3.7, 31.68], [4.38, 5.61, 31.15], [4.73, 3.7, 30.66], [1.67, 5.62, 30.14], [6.34, 3.69, 29.96], [1.67, 3.7, 29.73], [3.48, 3.73, 29.28], [4.84, 7.48, 49.36], [3.43, 1.79, 49.08], [6.2, 7.49, 48.11], [5.95, 1.79, 47.85], [1.25, 7.49, 48.12], [3.44, 1.78, 46.74], [5.43, 7.49, 46.31], [5.18, 1.79, 46.03], [2.04, 7.49, 45.93], [0.35, 1.78, 45.33], [4.86, 1.79, 44.15], [0.13, 1.77, 43.54], [2.1, 1.77, 43.31], [0.05, 7.48, 43.13], [3.73, 1.82, 42.62], [4.0, 7.51, 42.15], [5.91, 1.78, 41.67], [6.18, 7.47, 41.2], [3.1, 1.81, 40.69], [1.05, 7.52, 40.51], [3.03, 7.52, 40.28], [5.03, 7.49, 39.66], [2.78, 7.5, 38.49], [1.02, 1.78, 38.23], [4.69, 7.47, 37.71], [4.45, 1.8, 37.42], [6.48, 7.53, 37.24], [1.86, 1.77, 36.04], [3.89, 7.49, 35.86], [3.65, 1.82, 35.56], [0.56, 7.5, 35.05], [5.56, 1.8, 34.79], [3.3, 1.8, 33.62], [5.34, 1.8, 33.01], [0.53, 1.74, 32.74], [5.22, 7.5, 32.61], [2.19, 1.82, 32.1], [2.44, 7.52, 31.54], [4.35, 1.79, 31.15], [4.59, 7.5, 30.72], [1.61, 1.8, 30.09], [6.28, 7.53, 30.09], [1.29, 7.55, 29.84], [3.7, 7.4, 29.01]], "relaxed_positions_A": [[5.14, 2.94, 6.64], [3.64, 2.23, 7.33], [6.25, 7.58, 7.44], [4.35, 0.4, 7.64], [0.32, 1.21, 8.56], [6.2, 6.06, 8.51], [2.92, 5.31, 9.35], [3.8, 2.48, 9.24], [1.27, 3.25, 10.12], [5.36, 4.21, 10.37], [3.27, 3.94, 10.49], [0.09, 1.89, 10.63], [6.54, 5.65, 10.59], [3.31, 7.56, 10.76], [5.35, 7.08, 10.99], [1.26, 0.44, 11.06], [3.74, 1.36, 11.98], [2.92, 6.15, 11.98], [6.38, 5.25, 12.69], [0.41, 2.4, 12.65], [4.71, 3.31, 13.6], [2.04, 4.29, 13.6], [0.0, 3.8, 13.86], [3.53, 1.9, 14.01], [3.22, 5.7, 14.01], [0.0, 0.0, 14.17], [2.04, 7.11, 14.42], [4.71, 0.49, 14.42], [0.41, 1.41, 15.35], [6.35, 6.19, 15.35], [2.97, 5.21, 16.05], [3.78, 2.39, 16.05], [1.34, 3.31, 16.98], [5.42, 4.29, 16.98], [3.38, 3.8, 17.24], [0.15, 1.9, 17.39], [6.6, 5.7, 17.39], [3.38, 0.0, 17.54], [5.42, 7.11, 17.8], [1.34, 0.49, 17.8], [3.78, 1.41, 18.73], [2.97, 6.19, 18.73], [6.35, 5.21, 19.43], [0.41, 2.39, 19.43], [4.71, 3.31, 20.36], [2.04, 4.29, 20.36], [0.0, 3.8, 20.61], [3.53, 1.9, 20.77], [3.22, 5.7, 20.77], [0.0, 0.0, 20.92], [2.04, 7.11, 21.17], [4.71, 0.49, 21.17], [0.45, 1.46, 22.02], [6.38, 6.24, 22.2], [2.93, 5.25, 22.8], [3.74, 2.41, 22.83], [1.32, 3.33, 23.76], [5.38, 4.32, 23.68], [3.33, 3.85, 24.01], [0.12, 1.9, 24.09], [6.53, 5.73, 24.2], [3.44, 0.35, 24.39], [5.48, 7.22, 24.63], [1.39, 0.54, 24.45], [3.84, 1.82, 25.4], [3.15, 6.71, 25.92], [5.94, 5.04, 26.25], [0.26, 2.29, 26.09], [1.15, 3.96, 27.93], [6.18, 3.49, 27.24], [2.92, 6.15, 27.7], [1.33, 7.12, 28.0], [4.81, 3.65, 49.38], [3.4, 5.55, 49.1], [6.17, 3.65, 48.13], [5.92, 5.55, 47.87], [1.22, 3.65, 48.14], [3.41, 5.55, 46.76], [5.4, 3.65, 46.33], [5.15, 5.55, 46.05], [2.01, 3.65, 45.96], [0.32, 5.54, 45.35], [4.83, 5.55, 44.17], [0.11, 5.53, 43.56], [2.07, 5.53, 43.33], [0.02, 3.64, 43.15], [3.71, 5.59, 42.64], [3.97, 3.67, 42.17], [5.88, 5.55, 41.69], [6.15, 3.63, 41.22], [3.07, 5.57, 40.71], [1.03, 3.69, 40.53], [3.0, 3.68, 40.3], [5.0, 3.65, 39.68], [2.75, 3.66, 38.51], [1.0, 5.54, 38.25], [4.66, 3.63, 37.73], [4.42, 5.56, 37.44], [6.45, 3.69, 37.26], [1.83, 5.53, 36.06], [3.86, 3.65, 35.88], [3.62, 5.58, 35.58], [0.54, 3.67, 35.07], [5.54, 5.56, 34.81], [3.28, 5.58, 33.64], [5.29, 5.55, 33.03], [0.49, 5.62, 32.77], [5.23, 3.65, 32.64], [2.14, 5.54, 32.11], [2.29, 3.65, 31.72], [4.33, 5.56, 31.18], [4.69, 3.65, 30.68], [1.62, 5.57, 30.18], [6.3, 3.63, 30.02], [1.62, 3.64, 29.73], [3.44, 3.69, 29.31], [4.81, 7.45, 49.38], [3.4, 1.75, 49.1], [6.17, 7.45, 48.13], [5.92, 1.75, 47.87], [1.22, 7.45, 48.14], [3.41, 1.75, 46.76], [5.4, 7.45, 46.33], [5.15, 1.75, 46.05], [2.01, 7.45, 45.96], [0.32, 1.74, 45.35], [4.83, 1.75, 44.17], [0.11, 1.73, 43.56], [2.07, 1.73, 43.33], [0.02, 7.45, 43.15], [3.71, 1.79, 42.64], [3.97, 7.47, 42.17], [5.88, 1.75, 41.69], [6.15, 7.43, 41.22], [3.07, 1.77, 40.71], [1.03, 7.49, 40.53], [3.0, 7.48, 40.3], [5.0, 7.45, 39.68], [2.75, 7.46, 38.51], [1.0, 1.74, 38.25], [4.66, 7.43, 37.73], [4.42, 1.76, 37.44], [6.45, 7.49, 37.26], [1.83, 1.73, 36.06], [3.86, 7.45, 35.88], [3.62, 1.78, 35.58], [0.54, 7.47, 35.07], [5.54, 1.76, 34.81], [3.27, 1.74, 33.64], [5.3, 1.75, 33.03], [0.49, 1.68, 32.76], [5.18, 7.45, 32.63], [2.15, 1.77, 32.11], [2.42, 7.47, 31.55], [4.31, 1.74, 31.17], [4.56, 7.46, 30.73], [1.58, 1.75, 30.11], [6.25, 7.49, 30.11], [1.27, 7.48, 29.84], [3.69, 7.33, 29.01]], "largest_force_eV_per_A": 0.167}, "notes_on_the_results": {"warnings": ["TeO₂'s bare levels, and so the dipole, are those of its partly filled plane, and may be far from a real surface's. So may the line-up, where the crystals hardly bond.", "The joined cell has rearranged, moving an atom of O in TeO₂ by 1.3 Å, and another search could end elsewhere.", "The crystals have begun to react or mix, and the values include that. These atoms have lost at least half of their shortest bonds to their own crystal, and are bonded to the other: 1 O of TeO₂ (from Te to Ti) and 1 O of PbTi₃O₇ (from Ti to Te)."]}, "run_times": ["structure search with the learned potential PET-MAD and D3 (160 atoms): 1,086 s on 16 vCPUs (AMD EPYC).", "r²SCAN+rVV10 potentials and edges of a bulk crystal in our DFT code, 2 runs (12 to 22 atoms): 5 to 18 s each on 16 vCPUs (AMD EPYC).", "HSE06 band edges of a bulk crystal in our DFT code (12 atoms): 10 s on 16 vCPUs (AMD EPYC).", "HSE06 band edges of a bulk crystal in our DFT code (22 atoms): 10 s on 60 vCPUs (AMD EPYC).", "r²SCAN+rVV10 relaxation of a slab in our DFT code, 7 runs (72 to 160 atoms): 72 to 884 s each on 16 vCPUs (AMD EPYC).", "r²SCAN+rVV10 single point of a slab in our DFT code, 7 runs (72 to 160 atoms): 50 to 654 s each on 16 vCPUs (AMD EPYC, Intel Xeon)."]}